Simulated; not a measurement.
{"series": "Single impacts of Ar at 25 eV on fluorinated monoclinic HfO₂(-111), with 18.3 F per nm², after 4.6 exchanges per nm² of O for 2 F, along the normal", "what_changes": "the aim", "about": "These values are gathered from the members' own records, and the series may have further members that aren't given here. A pair of members is compared in the methods that have both. The methods disagree on it if two put it in opposite orders, each by more than any stated margin, and it's otherwise too close to tell if one is within that margin. Signs are counted likewise. A percentage is null where the mean size is within the margin. Agreement between methods doesn't show that they're right.", "quantities": [{"quantity": "the share of its energy that the projectile takes away, in %", "methods_and_checks": ["Each value is from one trajectory of a neutral atom into a slab at rest, by Born–Oppenheimer dynamics in VASP in the functional that is named. It hasn't been checked against measurements. The periodic cells are small, which can change what leaves and the damage. Such cells were tested against much larger ones with Ar, on a learned potential. Where either cell lost an atom off its top, both lost as many in about 70%. The counts of broken bonds differed by 28% of their mean. Bonds are judged by distance."], "members": [{"member": "a point 0.1 Å from the highest Hf atom", "note": "In r²SCAN: The Ar is reflected, and keeps 7.35 eV (29.4% of its energy). Nothing else leaves within 429 fs. Once relaxed, atoms of the slab that have moved by over 1 Å: 1 Hf and 2 F (the deepest began 2.5 Å beneath the host's top). The furthest move is 4.26 Å. Bonds between its remaining atoms that are broken: 2 Hf–F. New ones: 4 Hf–F (2.11 to 2.35 Å). Its own record lists a doubt.", "r²SCAN": 29.4}, {"member": "point 1 of an evenly scattered sequence", "note": "In r²SCAN: The Ar is reflected, and keeps 1.97 eV (7.9% of its energy). Nothing else leaves within 343 fs. No bond is left broken or new. Its own record lists a doubt.", "r²SCAN": 7.9}]}, {"quantity": "the projectile's greatest depth beneath the host's highest atom, in Å", "methods_and_checks": ["Each value is from one trajectory of a neutral atom into a slab at rest, by Born–Oppenheimer dynamics in VASP in the functional that is named. It hasn't been checked against measurements."], "members": [{"member": "a point 0.1 Å from the highest Hf atom", "note": "Its own record lists a doubt.", "r²SCAN": -1.61}, {"member": "point 1 of an evenly scattered sequence", "note": "Its own record lists a doubt.", "r²SCAN": 2.45}]}, {"quantity": "the greatest kinetic energy of any of the slab's atoms, in eV", "methods_and_checks": ["Each value is from one trajectory of a neutral atom into a slab at rest, by Born–Oppenheimer dynamics in VASP in the functional that is named. It hasn't been checked against measurements."], "members": [{"member": "a point 0.1 Å from the highest Hf atom", "note": "Its own record lists a doubt.", "r²SCAN": 6.07}, {"member": "point 1 of an evenly scattered sequence", "note": "Its own record lists a doubt.", "r²SCAN": 7.95}]}, {"quantity": "the potential energy at the step with the greatest force on the projectile, in eV", "methods_and_checks": ["Single points in VASP on structures from one r²SCAN trajectory for each member, counted from the slab at rest and the projectile far away. All the methods share those structures, and what an impact leaves is partly chance, so their agreement doesn't make a jump between members a trend. No such energy has been checked against a measurement."], "members": [{"member": "a point 0.1 Å from the highest Hf atom", "note": "Its own record lists a doubt.", "r²SCAN": 15.35, "r²SCAN+rVV10": 15.22, "PBEsol": 14.69, "RPBE": 15.91}, {"member": "point 1 of an evenly scattered sequence", "note": "Its own record lists a doubt.", "r²SCAN": 7.21, "r²SCAN+rVV10": 7.03, "PBEsol": 6.79, "RPBE": 7.9}], "agreement": {"margin": 0.2, "all methods": {"on_each_member's_sign": {"agree": 2, "disagree": 0}, "on_each_pair's_order": {"agree": 1, "disagree": 0}}, "r²SCAN+rVV10 against r²SCAN": {"on_each_member's_sign": {"agree": 2, "disagree": 0}, "on_each_pair's_order": {"agree": 1, "disagree": 0}, "mean_difference": -0.155, "mean_absolute_difference_as_percent_of_the_mean_size": 1.4, "mean_absolute_difference_in_changes_between_members_as_percent_of_their_mean_size": 0.6}, "PBEsol against r²SCAN": {"on_each_member's_sign": {"agree": 2, "disagree": 0}, "on_each_pair's_order": {"agree": 1, "disagree": 0}, "mean_difference": -0.54, "mean_absolute_difference_as_percent_of_the_mean_size": 4.8, "mean_absolute_difference_in_changes_between_members_as_percent_of_their_mean_size": 2.9}, "RPBE against r²SCAN": {"on_each_member's_sign": {"agree": 2, "disagree": 0}, "on_each_pair's_order": {"agree": 1, "disagree": 0}, "mean_difference": 0.625, "mean_absolute_difference_as_percent_of_the_mean_size": 5.5, "mean_absolute_difference_in_changes_between_members_as_percent_of_their_mean_size": 1.6}}}]}